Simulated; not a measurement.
{"formula": "Pd14PtZn", "space_group": "P4/mmm", "property": "magnetocrystalline anisotropy and orbital moments", "method": {"name": "r²SCAN with spin–orbit coupling, in the projected form, by second variation, summed by tetrahedra, without the spins' canting", "program": "dft", "known_error": "On 20 ferromagnetic metals in our tests, given their measured structures and orders, it had the measured easy direction for 16 and the anisotropy constant within a factor of two for 10, but another order can reverse its sign. r²SCAN has no unique form for spins that can tilt. On 60 random magnets with small cells, in the DFT code but with smearing, older PAW data and coarser k-meshes, the spin–orbit part in its multicollinear form, which we trust less, differed from the projected form's by a median of 21%, and had the other sign for 6."}, "notes": ["The anisotropy field is 2K/M, the magnetic hardness is √(K/μ₀M²), and the bound on the energy product is for a coercivity as large as that field.", "With so heavy an element, second variation can be a third off a self-consistent result.", "The anisotropy is for 0 K, and includes the dipolar energy. We haven't tested the orbital moments against measurements.", "An element's sites are numbered as they come in the structure.", "The remaining notes are on the crystal's structure and ground state.", "The magnetic orders were compared without spin–orbit coupling, which is strong on Pt, and can change which is lowest."], "caution": "The crystal's structure or ground state is in some doubt; see the notes after the results.", "structure": {"cell": {"a": 5.513, "c": 7.825}, "sites": [["Pd", "1a", 0, 0, 0], ["Pd", "1c", 0.5, 0.5, 0], ["Pd", "2e", 0, 0.5, 0.5], ["Pd", "2f", 0, 0.5, 0], ["Pd", "8r", 0.2515, 0.2515, 0.253], ["Pt", "1b", 0, 0, 0.5], ["Zn", "1d", 0.5, 0.5, 0.5]], "relaxed_in": "r²SCAN", "starting_structure": "a guess, made by putting other elements into another crystal's structure, and relaxing or resizing it with learned potentials"}, "values": {"anisotropy_constant_MJ_per_m3": 1.55, "anisotropy_energy_meV_per_magnetic_atom": 0.15, "easy_axis": "c", "direction_is_clear_of_the_k_point_error": true, "anisotropy_field_T": 16, "magnetic_hardness_parameter": 5.61, "bound_on_the_energy_product_kJ_per_m3": 12, "spin_magnetisation_T": 0.25, "orbital_moments_μB": {"spins along c": {"Pd1": 0.063, "Pd2": 0.05, "Pd3": 0.008, "Pd4": 0.044, "Pd5": 0.034, "Pt": 0.196}, "spins along [110]": {"Pd1": 0.05, "Pd2": 0.038, "Pd3": 0.026, "Pd4": 0.047, "Pd5": 0.032, "Pt": 0.193}}}, "ground_state": {"method": "r²SCAN", "program": "dft", "energy_above_hull_meV_per_atom": 3, "magnetic_order": "ferromagnetic"}, "notes_on_the_results": {"notes": ["Spin–orbit coupling is added to the collinear state by second variation. In r²SCAN the spin moments within atomic spheres are Pd1 0.29, Pd2 0.34, Pd3 0.33, Pd4 0.40, Pd5 0.35, Pt 0.46 μB. The magnetic atoms are taken to be those of Pd1, Pd2, Pd3, Pd4, Pd5 and Pt.", "The easy axis is c. Spins at right angles to it, along [110], cost 0.153 meV per magnetic atom more, so K = 1.55 MJ/m³, to within about 0.23 from the k-points and how they are summed.", "In meV per magnetic atom, the energy along [110] less that along c is made of +0.108 from spin–orbit coupling in second variation with smearing, +0.045 from removing the smearing and +0.000 from the dipolar fields between the atoms (without a sample's shape). Half the change in each element's spin–orbit energy is Pd −0.075, Pt +0.176, Zn +0.000. That splits what two elements cause together equally between them, and would add up to the first part if second order were exact.", "Orbital moments are means over a site's atoms, projected on orthogonalised (Löwdin) atomic orbitals, in second variation, and positive where parallel to the atom's spin.", "The dipolar part is summed over the spin density of the run without spin–orbit coupling. It leaves out each atom's field on itself, taking an atom to be all the points that lie nearest to it.", "In its projected form, r²SCAN sees the spin density only along the direction that is being tested, so a tilt of the spins away from that direction has no exchange field. Symmetry lets the spins cant when they lie along some of these directions. The projected form leaves out the energy of that canting, which can exceed the whole anisotropy, and reverse its sign.", "The finest k-mesh has 6,615 points. The directions' energies are summed on it by tetrahedra, which have no smearing but converge more slowly with the k-mesh. The density, the spin and orbital moments and the elements' shares have a Gaussian smearing of 0.1 eV. The PAW data and the cutoff, of 627 eV, are the defaults of the DFT code.", "The remaining notes are on the crystal's structure and ground state.", "Learned potentials relaxed some other structures of this formula and put them higher, and DFT didn't calculate them, so one may still be lower.", "DFT often gives a metal weak moments that the real one lacks, so this one's may not be real."]}, "run_times": {"this_property": ["r²SCAN single point (16 atoms, 245 k-points, spin-polarised): 57 s on 8 vCPUs (Intel Xeon).", "NumPy and SciPy, dipolar sum over the spin density: 14 s on 8 vCPUs (Intel Xeon).", "r²SCAN single point with force-theorem magnetic anisotropy, continued from the converged state, 2 runs (16 atoms, 245 k-points, spin-polarised): 14 min (1,960-point k-mesh for the non-self-consistent bands) and 24 min (6,615-point k-mesh for the non-self-consistent bands) on 8 vCPUs (Intel Xeon).", "Together these used 5.2 vCPU-hours."]}}